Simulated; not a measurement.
{"film": "amorphous In–Al–Zn oxide (In:Al:Zn = 3:1:2)", "defect": "an oxygen vacancy", "series": "Oxygen vacancies in amorphous In–Al–Zn oxide (In:Al:Zn = 3:1:2), from site to site", "method": "Plane-wave PAW DFT in our DFT code, at the one k-point (¼, ¼, ¼) and at the film's own fixed lattice. r²SCAN found the structures, with the middle of a smooth cutoff at 330 eV in the searches and then at 540 eV. HSE06, DD-PBE0 and HISS are single points at those structures, at 510 eV. DD-PBE0 has 1/ε∞ = 0.274 of exact exchange, by the film's calculated ε∞, and HISS is a double range-separated hybrid. An even number of electrons was relaxed without spin, and then tested for a lower magnetic state in r²SCAN, but in the hybrids only at saddles with a narrow gap. \"HSE06, relaxed\" is no single point, but has each structure converged again in HSE06. At each charge DFT relaxed starting structures about the site, and for a full shell that stayed there a learned potential proposed more. The lowest form at the site was taken, which needn't be the lowest in the cell. Where hops were searched, it then settled, step by step, into any lower minimum that it reaches with its electrons kept, either over less than 0.2 eV or, if that minimum is no hop away, by a way no higher than its lowest hop. Values are for the settled form unless they say otherwise. A vacancy lies at that O site of the perfect film which is left over when all O are matched to those by the least movement, so it can move while trapped electrons stay on some of the same metals. An ionised one often settles at another site, and its main level then includes that move. Annealing, which wasn't done, would let an ionised one find lower sites and the glass close up further about it, and so raise its levels. Where no other start held two electrons, some moved metals or an O by 1 to 3 Å to make room for them, and how fast such a form arises is unknown. A hop moves an O or H by over 1.5 Å to another site, or changes what an H is bonded to. It keeps any trapped electrons at every minimum and saddle on its way, and in r²SCAN has a barrier back of at least 0.15 eV. Its barrier is r²SCAN's highest saddle over the start, with no zero-point energy or correction for images. Where it has several, those within 0.1 eV of that one were tested too, and some lower ones, as where its prefactor is large. Its rate adds the waiting time over any of them that lengthens the wait by a quarter or more in some method. An untested one may still be the slowest. A rate is along that one way, and counts no time in any minimum but the start. A hop's end may fall further. A single hop may be undone, so these aren't the activation energies of diffusion. Climbing-image nudged elastic bands (NEBs) ran towards the likeliest neighbouring minima. A saddle was sought at each hump, and any that converged was relaxed down both sides, until saddles, or NEBs with no hump, joined the two ends, or a few rounds had run. The lowest hops found are given, with each sort of end in turn. Rates are from harmonic transition-state theory with quantum modes and no thermal expansion, times Skodje and Truhlar's tunnelling factor for a parabolic barrier. A prefactor is one saddle's rate divided by exp(−barrier/kT), so it includes the zero-point energy, which the barrier leaves out. Every method's rate has r²SCAN's prefactor, in which any other mode within 15 cm⁻¹ of zero counts as 15. The modes are the whole cell's, at the lower cutoff. Structures and charges are r²SCAN's. A metal counts as bonded to O and to H within 2.65 and 2.45 Å for In, 2.35 and 2.2 Å for Al and 2.5 and 2.25 Å for Zn. A bond to O is broken or made if it passes that by 0.15 Å on both sides. Coordinates are in Å from the O, the vacant site, the H or the middle of two H.", "film's_making": "The film is modelled by 6 cubic and periodic cells of 154 atoms, with no surface and no hydrogen of their own. They're fully oxidised (In at +3, Al at +3, Zn at +2), so no cation dopes them, and they have no carriers. A learned potential cooled each from a melt, at 30 K/ps from 1,900 to 700 K, at no pressure. Its cations began mixed at random, and cells so small can't show whether they would separate. r²SCAN relaxed the cells to zero pressure, though a cube keeps a shear stress, mostly of 1 to 2 GPa, and aged them: it put a vacancy (neutral, and +2) or a proton at each O, or a hydride beside each metal atom, relaxed, undid that and relaxed again, and kept forms that were over 0.04 eV lower with no O–O or metal–metal bond. A wider search can still find lower ones. A sputtered or ALD film isn't made so, and its structure may differ.", "known_errors": "A random sample of defects was repeated, across some tens of amorphous oxides of In or Sn with various other cations. At the same structures, 55 r²SCAN barriers differed in VASP by 0.04 eV (root mean square; 5% of their mean). Against the RPA at the same structures, 227 barriers differed by 14% of their mean in r²SCAN, 8% in HSE06, 7% in DD-PBE0 and 18% in HISS (root mean squares). On average r²SCAN's were 7% lower, and HISS's 7% higher. The following tests are of the same methods in amorphous In–Ga–Zn oxides, and not in this film. At 34 sites r²SCAN's search was repeated with twice the effort and another seed. Of their 50 lowest barriers, 37 stayed within 0.05 eV. The rest moved by a median of 24%, and three several-fold, mostly as the defect began in another form. At the full cutoff and with opposite finite differences, 12 hops' r²SCAN prefactors moved by 0.08 of a decade (root mean square; 20%), but the harmonic approximation itself wasn't tested. Converged again in cells eight times as large, in r²SCAN at the lower cutoff, 61 barriers moved by 0.10 eV (root mean square; 12% of their mean), and most where the defect rearranges the film widely. Nine more had saddles whose filled level lay over r²SCAN's conduction edge or within 0.3 eV of it, and at least four of those ionised. Even with their electrons kept at the defect, the nine fell by 25% on average (17% in HSE06 at those structures), and two by over 75%. ", "lab_check": "Nothing that this method gives for defects in this film has been checked against measurements. Against six measured amorphous oxides with Sn or Mg, HSE06's gaps were on average 31% too narrow, and HISS's and DD-PBE0's 12 and 15% off (root mean squares). What follows is of the same method in oxides of In, Ga and Zn alone. We found no measured barrier or rate that is known to be this defect's, so these values are unchecked. Models of films' anneals and transistors' drift that were built on like calculations have missed their tests against measurements.", "cell": {"atoms": "In33 Al11 Zn22 O88", "side_Å": 12.54, "film's_density_g/cm³": 5.88}, "site": "cell 2, site 83 (In2Zn), an O that was chosen at random, apart from its cell's others, but its defect then led to a lower form of the cell, in which it needn't be a typical one", "charges": [{"charge": "+2", "start": {"vacant_O_site_in_the_perfect_film": {"its_metals_(and_how_many_O_each_has)": "Zn at 1.85 Å (4 O), In at 2.08 Å (6 O), In at 2.09 Å (6 O)", "Bader_charge_e": -1.28, "electron's_potential_energy_over_the_mean_at_O_eV": 0.7}}, "search": "13 relaxations at neighbouring places, 24 NEBs and 33 saddles", "hops": [{"hop": "the vacancy moves", "saddles_on_the_way": 3, "film's_change": {"furthest_move": "O by 1.62 Å", "move_over_0.5_Å": "3 O and 2 In", "bonds_broken": "3 In–O", "bonds_made": "4 In–O"}, "saddle": {"its_unstable_mode_moves_most": "O", "moving_O's_metals": "Zn at 1.84 Å (4 O), In at 2.04 Å (5 O)", "atoms_within_3.5_Å_of_the_moving_O_xyz": "O 0.00 0.00 0.00; Zn 1.10 0.23 1.46; In -0.77 -1.72 -0.77; O -2.60 -0.66 -0.87; O 2.65 1.19 0.47; O 1.06 -2.76 -0.23; In 2.70 -1.22 -0.35; In -2.84 -0.14 1.20; In 1.67 2.51 -0.74; O 1.03 1.77 -2.53; O 2.41 -1.40 1.69; O 0.73 1.10 3.09", "imaginary_wavenumber_cm⁻¹": 148}, "end": {"metals_about_the_emptied_site": "In3"}, "end_over_the_start_eV": {"r²SCAN": -0.14, "HSE06": -0.06, "DD-PBE0": -0.04, "HISS": 0.04, "HSE06, relaxed": -0.05}, "barrier_eV": {"r²SCAN": 0.42, "HSE06": 0.56, "DD-PBE0": 0.59, "HISS": 0.75, "HSE06, relaxed": 0.58}, "barrier's_range_across_methods": {"eV": 0.33, "percent_of_their_mean": 56}, "zero-point_change_eV": -0.05, "rates": {"100 °C": {"prefactor_THz": 9.0, "log10_of_the_rate_per_second": {"r²SCAN": 7.2, "HSE06": 5.3, "DD-PBE0": 4.9, "HISS": 2.8, "HSE06, relaxed": 5.1}, "range_in_decades": 4.4}, "250 °C": {"prefactor_THz": 7.2, "log10_of_the_rate_per_second": {"r²SCAN": 8.8, "HSE06": 7.4, "DD-PBE0": 7.1, "HISS": 5.6, "HSE06, relaxed": 7.3}, "range_in_decades": 3.2}, "400 °C": {"prefactor_THz": 6.6, "log10_of_the_rate_per_second": {"r²SCAN": 9.7, "HSE06": 8.6, "DD-PBE0": 8.4, "HISS": 7.2, "HSE06, relaxed": 8.5}, "range_in_decades": 2.4}}}, {"hop": "the vacancy moves", "saddles_on_the_way": 2, "at_the_highest": "a rearrangement on the way", "film's_change": {"furthest_move": "O by 1.75 Å", "move_over_0.5_Å": "5 O and 1 In", "bonds_broken": "2 In–O and 1 Zn–O", "bonds_made": "3 In–O and 1 Zn–O"}, "saddle": {"its_unstable_mode_moves_most": "O", "moving_O's_metals": "In at 2.02 Å (5 O), In at 2.05 Å (5 O)", "atoms_within_3.5_Å_of_the_moving_O_xyz": "O 0.00 0.00 0.00; In 1.92 -0.03 0.62; In -1.65 -1.18 0.33; O -1.36 -2.15 -1.57; O 2.55 1.49 -0.73; Zn 0.53 0.87 2.89; O 1.49 -0.77 2.60; O 1.63 1.98 1.76; O -0.57 -2.82 1.19; In -0.19 -1.06 -2.96; O 0.28 2.72 -1.67; O -3.27 0.13 0.42; In 1.13 3.14 0.13; Zn 0.12 -3.30 -0.61; Zn 1.67 1.60 -2.44; O -1.38 0.65 -3.13", "imaginary_wavenumber_cm⁻¹": 125}, "end": {"metals_about_the_emptied_site": "In2Zn"}, "end_over_the_start_eV": {"r²SCAN": 0.56, "HSE06": 0.62, "DD-PBE0": 0.64, "HISS": 0.72, "HSE06, relaxed": 0.63}, "barrier_eV": {"r²SCAN": 0.79, "HSE06": 0.81, "DD-PBE0": 0.81, "HISS": 0.82, "HSE06, relaxed": 0.82}, "barrier's_range_across_methods": {"eV": 0.04, "percent_of_their_mean": 5}, "zero-point_change_eV": -0.01, "rates": {"100 °C": {"prefactor_THz": 7.8, "log10_of_the_rate_per_second": {"r²SCAN": 2.3, "HSE06": 2.0, "DD-PBE0": 2.0, "HISS": 1.9, "HSE06, relaxed": 1.8}, "range_in_decades": 0.5}, "250 °C": {"prefactor_THz": 8.0, "log10_of_the_rate_per_second": {"r²SCAN": 5.3, "HSE06": 5.1, "DD-PBE0": 5.1, "HISS": 5.1, "HSE06, relaxed": 5.0}, "range_in_decades": 0.4}, "400 °C": {"prefactor_THz": 8.1, "log10_of_the_rate_per_second": {"r²SCAN": 7.0, "HSE06": 6.9, "DD-PBE0": 6.9, "HISS": 6.8, "HSE06, relaxed": 6.7}, "range_in_decades": 0.3}}}, {"hop": "the vacancy moves", "saddles_on_the_way": 2, "film's_change": {"furthest_move": "O by 2.08 Å", "move_over_0.5_Å": "3 O, 1 Zn and 1 Al", "bonds_broken": "1 In–O, 1 Al–O and 1 Zn–O", "bonds_made": "3 In–O, 1 Al–O and 1 Zn–O"}, "saddle": {"its_unstable_mode_moves_most": "O", "moving_O's_metals": "Al at 1.78 Å (4 O), In at 2.03 Å (4 O)", "atoms_within_3.5_Å_of_the_moving_O_xyz": "O 0.00 0.00 0.00; Al 0.51 -0.05 -1.70; In -1.63 -0.65 1.02; Al 1.55 -1.18 1.61; O 2.24 0.23 -1.39; Al 2.41 1.16 0.11; O 0.55 0.07 2.65; O 1.21 2.39 0.57; O 0.12 -1.70 -2.25; O -1.50 -2.55 0.13; O 1.86 -2.30 0.23; O 0.15 1.18 -2.92; In -0.13 2.34 2.17; O 2.86 0.03 1.41; O -3.29 0.39 0.27", "imaginary_wavenumber_cm⁻¹": 122}, "end": {"metals_about_the_emptied_site": "InAl2"}, "end_over_the_start_eV": {"r²SCAN": -0.5, "HSE06": -0.55, "DD-PBE0": -0.55, "HISS": -0.59, "HSE06, relaxed": -0.53}, "barrier_eV": {"r²SCAN": 0.99, "HSE06": 0.99, "DD-PBE0": 0.99, "HISS": 1.03, "HSE06, relaxed": 0.99}, "barrier's_range_across_methods": {"eV": 0.04, "percent_of_their_mean": 4}, "zero-point_change_eV": -0.02, "rates": {"100 °C": {"prefactor_THz": 19.0, "log10_of_the_rate_per_second": {"r²SCAN": -0.1, "HSE06": -0.1, "DD-PBE0": -0.1, "HISS": -0.7, "HSE06, relaxed": -0.1}, "range_in_decades": 0.6}, "250 °C": {"prefactor_THz": 18.0, "log10_of_the_rate_per_second": {"r²SCAN": 3.7, "HSE06": 3.7, "DD-PBE0": 3.7, "HISS": 3.3, "HSE06, relaxed": 3.7}, "range_in_decades": 0.4}, "400 °C": {"prefactor_THz": 18.0, "log10_of_the_rate_per_second": {"r²SCAN": 5.8, "HSE06": 5.9, "DD-PBE0": 5.8, "HISS": 5.5, "HSE06, relaxed": 5.8}, "range_in_decades": 0.3}}}]}, {"charge": "0", "start": {"vacant_O_site_in_the_perfect_film": {"its_metals_(and_how_many_O_each_has)": "Zn at 1.85 Å (4 O), In at 2.08 Å (6 O), In at 2.09 Å (6 O)", "Bader_charge_e": -1.28, "electron's_potential_energy_over_the_mean_at_O_eV": 0.7}, "trapped_electrons": {"of_the_highest_filled_level": "Zn with 3 O has 21% (and gains 0.59 e), In with 4 O has 11% (and gains 0.39 e), In with 5 O has 8% (and gains 0.30 e)", "closest_of_those_metals": "Zn–In at 2.78 Å, against 3.45 in the perfect film"}}, "search": "14 relaxations at neighbouring places, 14 NEBs and 15 saddles", "ionising": "It can give electrons to the conduction band. In r²SCAN the lowest such way found has its top 0.66 eV over the start. That is only an upper bound, and has no rate, since the band lies well over its true edge at this k-point.", "hops": "None with a converged saddle and its electrons trapped all the way was found within about 3.5 eV, which doesn't show that there is none.", "notes": ["The search went on past any minimum in which its electrons stayed on the same two metals, or in the same lone pair of a Sn, Sb or Ge, and counted that as its own site."]}], "note_on_the_runs": "A run of rough relaxations has up to four, with the time of all and the steps of the longest.", "run_times": ["rough r²SCAN relaxations of a search, in our DFT code, 15 runs (153 atoms): 63 to 617 s each on 4 vCPUs (AMD EPYC, AMD EPYC 9755, Intel Xeon).", "rough r²SCAN bands, with their saddles and descents, in our DFT code, 83 runs (153 atoms): 102 to 3,986 s each on 4 vCPUs (AMD EPYC, AMD EPYC 9755, Intel Xeon).", "r²SCAN saddle search and single point, in our DFT code, 4 runs (153 atoms): 154 to 266 s each on 8 vCPUs (AMD EPYC, Intel Xeon).", "single points in HSE06, DD-PBE0, HISS, with the search for lower states, in our DFT code, 6 runs (153 atoms): 35 to 74 s each on one H100.", "HSE06 saddle search and single point, in our DFT code, 3 runs (153 atoms): 25 to 30 s each on one H100.", "r²SCAN relaxation and single point, in our DFT code, 3 runs (153 atoms): 123 to 239 s each on 8 vCPUs (AMD EPYC).", "HSE06 relaxation and single point, in our DFT code, 3 runs (153 atoms): 21 to 27 s each on one H100.", "the whole cell's rough r²SCAN force constants, by finite differences, in our DFT code, 4 runs (153 atoms): 141 to 204 s each on one H100."]}